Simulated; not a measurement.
{"formula": "Fr3AlGe2O7", "space_group": "C2/c", "property": "Bader charges", "method": {"name": "r²SCAN, with Bader's analysis of the density", "program": "our DFT code", "known_error": "In our tests on over 100 crystals, our DFT code's and VASP's mean charges of an element differed by 0.01 e in the median, and by about 0.3 e at most, in perchlorates, where our DFT code's match a calculation with all the electrons."}, "notes": ["Sites are numbered by element in the order of the structure's list, and are given only where an element's atoms differ by 0.05 e or more.", "A Bader charge is not an oxidation state: in a salt it's usually smaller, and in an alloy it also counts how the atoms share the space.", "Our own script averages the atoms' charges, and gives any maximum of the density on a bond between two like atoms of a non-metal or metalloid to those atoms.", "The values leave out spin–orbit coupling.", "The remaining notes are on the crystal's structure and ground state.", "Nearly all the compounds of Fr from which the hull is built are copies of like elements' compounds, so a missing competing phase is likelier than usual.", "The gap in r²SCAN is typically 20 to 30% too narrow, by our tests."], "values": {"mean_charges_e": {"Fr": 0.88, "Al": 2.56, "Ge": 2.43, "O": -1.44}, "charges_of_unlike_sites_e": {"O1": -1.35, "O2": -1.5, "O3": -1.36, "O4": -1.5}, "mean_basin_volumes_Å3": {"Fr": 39.7, "Al": 3.5, "Ge": 7.9, "O": 17.9}}, "structure": {"cell": {"a": 9.859, "b": 17.566, "c": 7.713, "beta": 126.72}, "sites": [["Fr", "4e", 0, 0.0144, 0.25], ["Fr", "8f", 0.2092, 0.1955, 0.7262], ["Al", "4e", 0, 0.443, 0.25], ["Ge", "8f", 0.158, 0.4019, 0.7368], ["O", "4e", 0, 0.6427, 0.25], ["O", "8f", 0.0964, 0.3814, 0.4745], ["O", "8f", 0.1476, 0.1355, 0.0668], ["O", "8f", 0.1554, 0.4988, 0.2676]], "relaxed_in": "r²SCAN", "starting_structure": "a guess, made by putting other elements into another crystal's structure, with its cell estimated from like compounds, by learned potentials and a fit to DFT's volumes"}, "ground_state": {"method": "r²SCAN", "program": "our DFT code", "energy_above_hull_meV_per_atom": 0, "magnetic_order": "none"}, "run_times": {"this_property": ["Our DFT code, r²SCAN single point with Bader charges (26 atoms, 75 k-points): 42 s on 16 vCPUs (Intel Xeon)."]}}